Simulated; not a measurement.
{"formula": "ZrPd6Zn", "space_group": "P4/mmm", "property": "plasma frequency and Fermi velocity", "method": {"name": "r²SCAN", "program": "The DFT code and BoltzTraP2 26.3.1", "known_error": "In our tests on 28 metals, its plasma frequencies missed the measured ones by 13% in the median and were mostly too high, most of all in the magnets Fe and FeSn, at 1.7 and 2.6 times the measured."}, "notes": ["BoltzTraP2 interpolated the bands from 1014 irreducible k-points. The sums over the Fermi surface are at 300 K, without spin–orbit coupling. The plasma frequency is Drude's, unscreened. All electrons are taken to have one mean free path λ, which isn't calculated. Correlations that make electrons heavier are left out."], "values": {"plasma_frequency_eV": 4.08, "rms_fermi_velocity_1e5_m_per_s": 3.75, "resistivity_times_mean_free_path_1e-16_ohm_m2": 13.6, "lowest_plasma_frequency_eV": 3.17, "highest_plasma_frequency_eV": 4.47, "resistivity_times_mean_free_path_along_best_axis_1e-16_ohm_m2": 12.2, "resistivity_times_mean_free_path_along_worst_axis_1e-16_ohm_m2": 17.5}, "structure": {"cell": {"a": 3.963, "c": 7.79}, "sites": [["Zr", "1a", 0, 0, 0], ["Pd", "1c", 0.5, 0.5, 0], ["Pd", "1d", 0.5, 0.5, 0.5], ["Pd", "4i", 0, 0.5, 0.2556], ["Zn", "1b", 0, 0, 0.5]], "relaxed_in": "r²SCAN", "starting_structure": "a guess, made by putting other elements into a known structure and scaling its cell"}, "ground_state": {"method": "r²SCAN", "program": "dft", "energy_above_hull_meV_per_atom": 9, "magnetic_order": "none"}, "notes_on_the_results": {"notes": ["The plasma frequency is 4.47 eV in the ab plane and 3.17 along c, with a root mean square of 4.08. On their own k-mesh, these sums have 0.69 states per eV and atom at the Fermi level.", "The resistivity times λ is 12.2 × 10⁻¹⁶ Ω m² in the ab plane and 17.5 along c, with a harmonic mean of 13.6."]}, "run_times": {"this_property": ["r²SCAN single point with band energies, 2 runs (8 atoms, 384 k-points): 10 s (bands at 72 k-points) and 12 s (bands at 168 k-points) on 4 vCPUs (AMD EPYC).", "r²SCAN single point with band energies, 5 runs (8 atoms, 384 k-points): from 7 s to 19 s (both of those: bands at 320 k-points) on 16 vCPUs, summing to 60 s.", "BoltzTraP2, band interpolation and Boltzmann transport, 4 runs (8 atoms, 6 bands): from 5 s (72 irreducible k-points) to 11 s (1,014 irreducible k-points) on 4 vCPUs (Intel Xeon), summing to 30 s.", "Together these used 19 vCPU-minutes."]}}